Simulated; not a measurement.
{"formula": "Li6WP4", "space_group": "P6_3mc", "property": "effective masses", "method": {"name": "r²SCAN without spin–orbit coupling or phonons, as the bare bands' conductivity masses, averaged over each edge's carriers at 300 K", "program": "The DFT code and BoltzTraP2 26.3.1", "known_error": "In our tests against HSE06 with spin–orbit coupling, r²SCAN's mean masses were 8% off for the electrons of 12 semiconductors and 13% off for the holes of nine, which were mostly too light."}, "notes": ["A carrier's mass is the harmonic mean over directions.", "The distance to the next band is the least at one k-point, among the states within 0.1 eV of the edge.", "The remaining notes are on the crystal's structure and ground state.", "The gap in r²SCAN is typically 20 to 30% too narrow, by our tests."], "structure": {"cell": {"a": 8.299, "c": 6.503}, "sites": [["Li", "6c", 0.1555, 0.8445, 0], ["Li", "6c", 0.4643, 0.5357, 0.3445], ["W", "2b", "1/3", "2/3", 0.7194], ["P", "2b", "1/3", "2/3", 0.0719], ["P", "6c", 0.1827, 0.8173, 0.6093]], "relaxed_in": "r²SCAN", "starting_structure": "a guess, made by putting other elements into another crystal's structure, and relaxing or resizing it with learned potentials"}, "values": {"electron_mass_mₑ": 1.4, "electron_masses_by_direction_mₑ": {"in the ab plane": 4.6, "along c": 0.58}, "electron_density_of_states_mass_mₑ": 4.2, "effective_density_of_conduction_states_at_300_K_per_cm3": 2.2e+20, "conduction_bottom_at": "Γ", "distance_to_the_next_conduction_band_eV": 0.0, "hole_mass_mₑ": 1.3, "hole_masses_by_direction_mₑ": {"in the ab plane": 1.6, "along c": 1.0}, "hole_density_of_states_mass_mₑ": 1.7, "effective_density_of_valence_states_at_300_K_per_cm3": 5.4e+19, "valence_top_at": "Γ", "distance_to_the_next_valence_band_eV": 0.18}, "ground_state": {"method": "r²SCAN", "program": "dft", "energy_above_hull_meV_per_atom": 9, "magnetic_order": "none"}, "run_times": {"this_property": ["r²SCAN single point with band energies (22 atoms, 36 k-points, bands at 20 k-points): 25 s on 4 vCPUs (Intel Xeon).", "r²SCAN single point with band energies, 5 runs (22 atoms, 36 k-points): from 6 s (bands at 155 k-points) to 22 s (bands at 204 k-points) on 16 vCPUs, summing to 79 s.", "BoltzTraP2, band interpolation and Boltzmann transport (22 atoms, 9 bands, 467 irreducible k-points): 18 s on 4 vCPUs (AMD EPYC).", "Together these used 24 vCPU-minutes."]}}